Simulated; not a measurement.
{"material": "F-43m AlP(100) on P-4m2 InGaAs₂(001) [zincblende (100)]", "family": "junctions of semiconductors and insulators", "design": {"substrate": "InGaAs2", "film": "AlP", "fit": 1}, "method": "One abrupt interface between two stoichiometric slabs in vacuum, at 0 K, with the film strained to the substrate. Indices are on the axes of each space group's standard setting. Each crystal was relaxed beforehand in r²SCAN+rVV10 in VASP. The learned potential PET-MAD ranked its faces and endings, and with D3 chose the arrangement, and but for magnetic metals and some other magnets set the film's thinning and inner displacements and each slab's far face, which DFT holds as they are. r²SCAN+rVV10 in our DFT code (PAW, 480 eV, dipole correction) relaxed up to 6 Å on each side of the interface, and the same atoms of each slab alone, for up to three pairs of endings. The values are those of the pair with the highest work of separation less the cost of its two cuts, which is the potential's less what the bare slabs gain in DFT. A further search with PET-MAD and D3 then tried InGaAs₂(001) with endings that keep alternate atoms of a plane, as on a chessboard. Its best pair of endings was relaxed in the same way, with its next if that was within 0.5 J/m², unless the potential put them over 1.5 J/m² behind the first search's best. They're ranked against single points of the first search's leading pair on that build. In that ranking the cuts' costs are from the bare slabs' DFT energies, with the potential's allowance for one face of a slab having relaxed more than the other. Any lead of under 0.4 J/m² then counts as a tie, as does one against a further pair that rests on the cost of a slab whose two faces are unlike. Band edges are those of the unstrained bulk crystals in HSE06, plus any spin–orbit shift, lined up by the atoms' potentials in each slab's middle, and followed to the interface along any field there. The spin–orbit shifts of InGaAs₂ are from r²SCAN in VASP.", "check_against_measurements": {"summary": "The valence offsets were compared with published measurements on 103 pairs, whatever face was measured, and the conduction offsets on 40, many of them derived from measured gaps. They were 0.91 and 0.93 eV off (root mean square). Half of the valence offsets were within 0.38 eV, but 19 missed by over 1 eV, and the worst by 3.9 eV. Sorted afterwards, those with a face that is said to be made neutral by a partly filled plane, or with a warning of a field, did no better than predicting no change, and those with a gap of over 6 eV were about 1.2 eV off. The work and the dipole are unchecked. About a fifth of the library was added after this comparison: most of its magnets, ordered alloys and semimetals, every crystal of over 24 atoms, and those with Pr, Nd or a noble gas.", "properties": {"valence offset": {"bar": "missed, with a mean error in a change of 0.92 eV, against a bar of 0.35 and 1.76 for predicting no change", "least_change_taken_as_resolved": "0.95 eV"}, "conduction offset": {"bar": "missed, with a mean error in a change of 0.70 eV, against a bar of 0.35 and 1.42 for predicting no change", "least_change_taken_as_resolved": "0.95 eV"}}}, "known_limit": "Our DFT code often warns that a k-mesh, which is shifted off Γ, lacks the crystal's symmetry. For 107 bulk crystals with that warning, the HSE06 gaps were within 0.1 eV of VASP's. Its effect on the slabs is untested.", "warnings": ["Under this face, InGaAs₂'s ordered cell has planes with unlike shares of In and Ga, where a random alloy's are alike. So its bare levels and the values belong to this ordering and ending, and needn't be the alloy's.", "InGaAs₂ is a small ordered cell, which stands for a crystal whose mixed atoms are usually disordered. Its gap and band edges may differ from a random one's by a few tenths of an eV.", "Nothing tests how far the two crystals would react in time, or whether this interface could be grown. Other faces, endings or oxygen contents can give very different values."], "caution": "Some of these results are doubtful; see the notes after them.", "substrate": {"formula": "InGaAs2", "space_group": "P-4m2", "lattice_lengths_A": [4.129, 4.129, 5.929], "face": "(001)", "cells_in_the_ending": 2, "outer_planes_before_relaxing": "Ga, As₂ at 1.4 Å, In₂ at 3.0 Å", "on_the_relaxed_bare_face": "each element's outermost atom lies at a depth of 0.0 Å for Ga, 0.0 Å for As and 1.7 Å for In", "hse06_gap_eV": 0.56, "r2scan_rvv10_gap_without_spin_orbit_coupling_eV": 0.33, "spin_orbit_coupling_included": true, "bare_ionisation_energy_eV": 4.89, "bare_electron_affinity_eV": 4.33}, "film": {"formula": "AlP", "space_group": "F-43m", "lattice_lengths_A": [5.464, 5.464, 5.464], "face": "(100)", "cells_in_the_ending": 2, "outer_planes_before_relaxing": "Al, P₂ at 1.4 Å, Al₂ at 2.7 Å", "on_the_relaxed_bare_face": "each element's outermost atom lies at a depth of 0.0 Å for Al and 0.1 Å for P", "note": "The lattice lengths are the unstrained crystal's, and the bare levels the strained film's.", "hse06_gap_eV": 2.27, "r2scan_rvv10_gap_without_spin_orbit_coupling_eV": 1.86, "spin_orbit_coupling_included": false, "bare_ionisation_energy_eV": null, "bare_electron_affinity_eV": null}, "fit": "10 cells of AlP(100) on 8 of InGaAs₂(001), in 136.4 Å² and 268 atoms; the film is strained by −4.4% and −4.4% in the plane and +4.1% along its normal", "values": {"valence_offset_eV": -0.66, "conduction_offset_eV": 1.05, "work_of_separation_J_per_m2": null, "shortest_distance_across_A": 2.31, "interface_dipole_eV": null, "alignment": "straddling (type I), with the lower conduction edge in InGaAs₂ and the higher valence edge in InGaAs₂"}, "standard_errors": {"work_of_separation_J_per_m2": null, "valence_offset_eV": 0.28, "conduction_offset_eV": 0.28, "interface_dipole_eV": null, "shortest_distance_across_A": 0.01}, "definitions": {"valence_offset_eV": "The film's valence edge less the substrate's.", "conduction_offset_eV": "The film's conduction edge less the substrate's.", "work_of_separation_J_per_m2": "The energy to part the interface into two relaxed slabs, with the film still strained.", "shortest_distance_across_A": "The shortest distance between an atom of the substrate and one of the film.", "interface_dipole_eV": "How far joining raises the film's levels against the substrate's, from where a common vacuum level puts them.", "standard_errors": "Rough allowances for tied endings, a field in a slab, charge in r²SCAN's bands or a semimetal's gap on the k-mesh. They aren't statistical, and leave out the method's own error."}, "search": ["InGaAs₂(001) is made neutral by a partly filled outer plane, and ends, before relaxing and in 2 cells of its face, in Ga, As₂ at 1.4 Å, In₂ at 3.0 Å", "AlP(100) is made neutral by a partly filled outer plane, and ends, before relaxing and in 2 cells of its face, in Al, P₂ at 1.4 Å, Al₂ at 2.7 Å", "InGaAs₂'s indices are on its ordered cell's axes, and its (001) is the (100) face of its parent zincblende"], "other_endings": null, "bonding": "shortest distance across 2.31 Å (P–Ga, the film's atom first); contacts within 1.17 times their covalent radii and 0.7 Å of both atoms' shortest: P–Ga 3.7 per nm² at 2.31–2.41 Å, Al–As 5.1 per nm² at 2.35–2.65 Å", "structure": {"cell_A": [[8.257, 8.257, 0.0], [-8.257, 8.257, 0.0], [0.0, 0.0, 56.0]], "symbols": "Ga As As In In As As Ga Ga As As In In As As Ga Ga As As In In As As Ga Ga As As In In As As Ga Ga As As In In As As Ga Ga As As In In As As Ga Ga As As In In As As Ga Ga As As In In As As Ga Ga As As In In As As Ga Ga As As In In As As Ga Ga As As In In As As Ga Ga As As In In As As Ga Ga As As In In As As Ga Ga As As In In As As Ga Ga As As In In As As Ga Ga As As In In As As Ga Al P P Al Al P P Al Al P P Al Al P P Al Al P P Al Al P P Al Al P P Al Al P P Al Al P P Al Al P P Al Al P P Al Al P P Al Al P P Al Al P P Al Al P P Al Al P P Al Al P P Al Al P P Al Al P P Al Al P P Al Al P P Al Al P P Al Al P P Al Al P P Al Al P P Al Al P P Al Al P P Al Al P P Al Al P P Al Al P P Al Al P P Al Al P P Al Al P P Al Al P P Al Al P P Al", "substrate_atoms": 128, "positions_from_the_learned_potential_A": [[-2.06, 6.19, 7.34], [2.06, 4.36, 7.37], [-2.07, 3.89, 7.37], [-0.0, 16.51, 9.06], [-0.0, 4.12, 9.06], [0.0, 6.19, 10.68], [-0.0, 2.06, 10.68], [-2.06, 6.19, 12.03], [-2.06, 2.06, 12.03], [2.06, 4.13, 13.39], [-2.06, 4.13, 13.39], [0.0, 0.0, 14.99], [0.0, 4.13, 14.99], [0.0, 6.19, 16.6], [0.0, 2.06, 16.6], [-2.06, 6.19, 17.96], [-2.06, 2.06, 17.96], [2.06, 4.13, 19.32], [-2.06, 4.13, 19.32], [0.0, 0.0, 20.92], [0.0, 4.13, 20.92], [0.0, 6.19, 22.53], [0.0, 2.06, 22.53], [-2.06, 6.19, 23.89], [-2.06, 2.06, 23.89], [2.06, 4.14, 25.2], [-2.04, 4.14, 25.34], [-0.07, 0.43, 26.92], [0.09, 4.63, 26.86], [-0.77, 6.55, 28.43], [0.76, 2.56, 28.43], [6.06, 8.67, 30.02], [-6.19, 10.32, 7.34], [-2.07, 8.48, 7.37], [-6.19, 8.02, 7.37], [4.13, 12.38, 9.06], [-4.13, 8.25, 9.06], [-4.12, 10.32, 10.68], [-4.13, 6.19, 10.68], [2.06, 2.06, 12.03], [-6.19, 6.19, 12.03], [-2.06, 8.26, 13.39], [-6.19, 8.26, 13.39], [-4.13, 4.13, 14.99], [-4.13, 8.26, 14.99], [-4.13, 10.32, 16.6], [-4.13, 6.19, 16.6], [2.06, 2.06, 17.96], [-6.19, 6.19, 17.96], [-2.06, 8.26, 19.32], [-6.19, 8.26, 19.32], [-4.13, 4.13, 20.92], [-4.13, 8.26, 20.92], [-4.13, 10.32, 22.53], [-4.13, 6.19, 22.53], [2.06, 2.06, 23.89], [-6.19, 6.19, 23.89], [-2.05, 8.27, 25.23], [-6.21, 8.27, 25.33], [-4.05, 4.09, 27.08], [-4.08, 8.01, 26.88], [-3.72, 10.13, 28.41], [-4.74, 6.15, 28.7], [1.34, 14.38, 27.62], [2.06, 10.32, 7.34], [6.19, 8.48, 7.37], [2.06, 8.02, 7.37], [-4.13, 12.38, 9.06], [4.13, 8.25, 9.06], [4.13, 10.32, 10.68], [4.13, 6.19, 10.68], [2.06, 10.32, 12.03], [2.06, 6.19, 12.03], [6.19, 8.26, 13.39], [2.06, 8.26, 13.39], [4.13, 4.13, 14.99], [4.13, 8.26, 14.99], [4.13, 10.32, 16.6], [4.13, 6.19, 16.6], [2.06, 10.32, 17.96], [2.06, 6.19, 17.96], [6.19, 8.26, 19.32], [2.06, 8.26, 19.32], [4.13, 4.13, 20.92], [4.13, 8.26, 20.92], [4.13, 10.32, 22.53], [4.13, 6.19, 22.53], [2.06, 10.32, 23.89], [2.06, 6.19, 23.89], [6.17, 8.28, 25.27], [2.07, 8.26, 25.22], [-4.23, 12.24, 26.9], [4.07, 8.14, 26.87], [4.45, 10.01, 28.58], [3.23, 6.05, 28.37], [1.15, 6.67, 29.87], [-2.06, 14.45, 7.34], [2.06, 12.61, 7.37], [-2.07, 12.15, 7.37], [-0.0, 8.25, 9.06], [-0.0, 12.38, 9.06], [0.0, 14.45, 10.68], [-0.0, 10.31, 10.68], [-2.06, 14.45, 12.03], [-2.06, 10.32, 12.03], [2.06, 12.39, 13.39], [-2.06, 12.39, 13.39], [0.0, 8.26, 14.99], [0.0, 12.39, 14.99], [0.0, 14.45, 16.6], [-0.0, 10.32, 16.6], [-2.06, 14.45, 17.96], [-2.06, 10.32, 17.96], [2.06, 12.39, 19.32], [-2.06, 12.39, 19.32], [0.0, 8.26, 20.92], [0.0, 12.39, 20.92], [0.0, 14.45, 22.53], [-0.0, 10.32, 22.53], [-2.06, 14.45, 23.89], [-2.06, 10.32, 23.89], [2.24, 12.32, 25.21], [-2.13, 12.4, 25.29], [0.04, 8.4, 26.83], [0.05, 12.36, 26.64], [-0.93, 15.24, 28.73], [0.5, 10.52, 28.48], [-1.57, 10.15, 29.54], [0.21, 1.03, 48.66], [0.5, 5.03, 48.61], [-1.73, 2.01, 48.61], [-5.57, 10.13, 47.14], [-0.61, 3.52, 47.14], [-2.26, 4.37, 45.7], [1.03, 2.68, 45.69], [-1.44, 6.0, 44.26], [1.86, 4.35, 44.28], [0.21, 5.18, 42.85], [-1.44, 1.87, 42.85], [1.04, 6.83, 41.43], [-0.61, 3.52, 41.43], [-2.26, 4.35, 40.01], [1.04, 2.7, 40.01], [0.21, 1.05, 38.59], [1.86, 4.35, 38.59], [0.21, 5.18, 37.16], [-1.44, 1.87, 37.16], [1.08, 6.81, 35.78], [-0.66, 3.55, 35.72], [-2.28, 4.41, 34.26], [1.03, 2.69, 34.35], [-1.45, 6.12, 32.86], [1.9, 4.35, 32.99], [0.31, 5.19, 31.52], [-1.5, 1.88, 31.66], [-0.36, 3.33, 30.37], [-1.44, 5.99, 48.66], [-1.15, 9.99, 48.61], [-3.38, 6.97, 48.61], [1.04, 6.83, 47.14], [-2.26, 8.48, 47.14], [-3.91, 9.32, 45.7], [-0.62, 7.64, 45.69], [-3.09, 10.96, 44.26], [0.21, 9.31, 44.28], [-1.44, 10.13, 42.85], [-3.09, 6.83, 42.85], [-0.61, 11.78, 41.43], [-2.26, 8.48, 41.43], [-3.92, 9.3, 40.01], [-0.61, 7.65, 40.01], [-1.44, 6.0, 38.59], [0.21, 9.3, 38.59], [-1.44, 10.13, 37.16], [-3.09, 6.83, 37.16], [-0.6, 11.76, 35.73], [-2.25, 8.47, 35.75], [-3.98, 9.3, 34.42], [-0.56, 7.61, 34.4], [-3.14, 10.87, 32.97], [0.24, 9.18, 32.9], [-1.8, 9.38, 31.7], [-2.8, 7.39, 31.41], [-5.61, 10.2, 29.95], [3.51, 7.64, 48.66], [3.8, 11.64, 48.61], [1.58, 8.62, 48.61], [5.99, 8.48, 47.14], [2.69, 10.13, 47.14], [1.05, 10.97, 45.7], [4.33, 9.29, 45.69], [1.86, 12.61, 44.26], [5.17, 10.96, 44.28], [3.52, 11.78, 42.85], [1.86, 8.48, 42.85], [-3.92, 5.18, 41.43], [2.69, 10.13, 41.43], [1.04, 10.96, 40.01], [4.34, 9.3, 40.01], [3.52, 7.65, 38.59], [5.17, 10.96, 38.59], [3.52, 11.78, 37.16], [1.86, 8.48, 37.16], [-3.93, 5.19, 35.72], [2.66, 10.14, 35.75], [1.03, 10.92, 34.28], [4.32, 9.36, 34.33], [1.85, 12.59, 32.84], [4.96, 11.08, 32.87], [3.54, 12.09, 31.35], [1.86, 8.46, 31.32], [2.59, 10.37, 30.11], [1.86, 12.59, 48.66], [-6.11, 8.33, 48.61], [-0.07, 13.57, 48.61], [-3.92, 5.18, 47.14], [1.04, 15.08, 47.14], [7.65, 7.67, 45.7], [-5.58, 5.99, 45.69], [0.21, 1.05, 44.26], [-4.74, 7.66, 44.28], [-6.39, 8.48, 42.85], [0.21, 13.43, 42.85], [-5.57, 10.13, 41.43], [1.04, 15.09, 41.43], [7.64, 7.65, 40.01], [-5.57, 6.0, 40.01], [1.86, 12.61, 38.59], [-4.74, 7.65, 38.59], [-6.39, 8.48, 37.16], [0.21, 13.43, 37.16], [-5.6, 10.14, 35.79], [1.08, 15.07, 35.74], [-0.59, 15.87, 34.35], [-5.56, 6.01, 34.26], [0.26, 1.01, 32.94], [-4.63, 7.68, 32.87], [-6.36, 8.46, 31.41], [0.06, 13.04, 31.43], [0.9, 14.88, 30.35], [-3.1, 10.94, 48.66], [5.45, 6.68, 48.61], [3.23, 3.66, 48.61], [-0.62, 11.78, 47.14], [4.34, 5.17, 47.14], [2.7, 6.02, 45.7], [-2.27, 12.59, 45.69], [3.51, 7.65, 44.26], [-1.44, 14.26, 44.28], [5.17, 6.83, 42.85], [3.52, 3.52, 42.85], [5.99, 8.48, 41.43], [4.34, 5.18, 41.43], [2.69, 6.0, 40.01], [-2.26, 12.61, 40.01], [-3.09, 10.96, 38.59], [-1.44, 14.26, 38.59], [5.17, 6.83, 37.16], [3.52, 3.52, 37.16], [5.99, 8.49, 35.72], [4.37, 5.16, 35.74], [2.73, 6.04, 34.33], [-2.26, 12.58, 34.29], [3.48, 7.74, 32.9], [-1.32, 14.2, 32.88], [5.28, 7.02, 31.6], [3.52, 3.53, 31.48], [4.26, 5.44, 30.38]], "relaxed_positions_A": [[-2.06, 6.19, 7.34], [2.06, 4.36, 7.37], [-2.07, 3.89, 7.37], [-0.0, 16.51, 9.06], [-0.0, 4.12, 9.06], [0.0, 6.19, 10.68], [-0.0, 2.06, 10.68], [-2.06, 6.19, 12.03], [-2.06, 2.06, 12.03], [2.06, 4.13, 13.39], [-2.06, 4.13, 13.39], [0.0, 0.0, 14.99], [0.0, 4.13, 14.99], [0.0, 6.19, 16.6], [0.0, 2.06, 16.6], [-2.06, 6.19, 17.96], [-2.06, 2.06, 17.96], [2.06, 4.13, 19.32], [-2.06, 4.13, 19.32], [0.0, 0.0, 20.92], [0.0, 4.13, 20.92], [0.0, 6.19, 22.53], [0.0, 2.06, 22.53], [-2.06, 6.19, 23.89], [-2.06, 2.06, 23.89], [2.06, 4.14, 25.2], [-2.04, 4.14, 25.34], [-0.09, 0.47, 26.92], [0.09, 4.63, 26.87], [-0.8, 6.55, 28.43], [0.74, 2.55, 28.43], [6.09, 8.66, 30.04], [-6.19, 10.32, 7.34], [-2.07, 8.48, 7.37], [-6.19, 8.02, 7.37], [4.13, 12.38, 9.06], [-4.13, 8.25, 9.06], [-4.12, 10.32, 10.68], [-4.13, 6.19, 10.68], [2.06, 2.06, 12.03], [-6.19, 6.19, 12.03], [-2.06, 8.26, 13.39], [-6.19, 8.26, 13.39], [-4.13, 4.13, 14.99], [-4.13, 8.26, 14.99], [-4.13, 10.32, 16.6], [-4.13, 6.19, 16.6], [2.06, 2.06, 17.96], [-6.19, 6.19, 17.96], [-2.06, 8.26, 19.32], [-6.19, 8.26, 19.32], [-4.13, 4.13, 20.92], [-4.13, 8.26, 20.92], [-4.13, 10.32, 22.53], [-4.13, 6.19, 22.53], [2.06, 2.06, 23.89], [-6.19, 6.19, 23.89], [-2.05, 8.27, 25.23], [-6.21, 8.26, 25.34], [-4.07, 4.09, 27.07], [-4.06, 8.0, 26.89], [-3.72, 10.14, 28.41], [-4.76, 6.15, 28.71], [1.33, 14.49, 27.54], [2.06, 10.32, 7.34], [6.19, 8.48, 7.37], [2.06, 8.02, 7.37], [-4.13, 12.38, 9.06], [4.13, 8.25, 9.06], [4.13, 10.32, 10.68], [4.13, 6.19, 10.68], [2.06, 10.32, 12.03], [2.06, 6.19, 12.03], [6.19, 8.26, 13.39], [2.06, 8.26, 13.39], [4.13, 4.13, 14.99], [4.13, 8.26, 14.99], [4.13, 10.32, 16.6], [4.13, 6.19, 16.6], [2.06, 10.32, 17.96], [2.06, 6.19, 17.96], [6.19, 8.26, 19.32], [2.06, 8.26, 19.32], [4.13, 4.13, 20.92], [4.13, 8.26, 20.92], [4.13, 10.32, 22.53], [4.13, 6.19, 22.53], [2.06, 10.32, 23.89], [2.06, 6.19, 23.89], [6.17, 8.28, 25.26], [2.08, 8.25, 25.22], [-4.23, 12.25, 26.89], [4.07, 8.15, 26.89], [4.49, 10.04, 28.58], [3.22, 6.06, 28.38], [1.14, 6.69, 29.88], [-2.06, 14.45, 7.34], [2.06, 12.61, 7.37], [-2.07, 12.15, 7.37], [-0.0, 8.25, 9.06], [-0.0, 12.38, 9.06], [0.0, 14.45, 10.68], [-0.0, 10.31, 10.68], [-2.06, 14.45, 12.03], [-2.06, 10.32, 12.03], [2.06, 12.39, 13.39], [-2.06, 12.39, 13.39], [0.0, 8.26, 14.99], [0.0, 12.39, 14.99], [0.0, 14.45, 16.6], [0.0, 10.32, 16.6], [-2.06, 14.45, 17.96], [-2.06, 10.32, 17.96], [2.06, 12.39, 19.32], [-2.06, 12.39, 19.32], [0.0, 8.26, 20.92], [0.0, 12.39, 20.92], [0.0, 14.45, 22.53], [0.0, 10.32, 22.53], [-2.06, 14.45, 23.89], [-2.06, 10.32, 23.89], [2.24, 12.31, 25.19], [-2.12, 12.4, 25.29], [0.04, 8.4, 26.83], [0.08, 12.41, 26.65], [-0.93, 15.22, 28.71], [0.52, 10.53, 28.45], [-1.56, 10.17, 29.54], [0.21, 1.04, 48.69], [0.5, 5.04, 48.63], [-1.72, 2.02, 48.63], [-5.57, 10.14, 47.16], [-0.61, 3.53, 47.16], [-2.25, 4.37, 45.72], [1.03, 2.69, 45.71], [-1.44, 6.01, 44.28], [1.87, 4.36, 44.31], [0.22, 5.18, 42.88], [-1.44, 1.88, 42.88], [1.04, 6.83, 41.45], [-0.61, 3.53, 41.45], [-2.26, 4.36, 40.03], [1.04, 2.7, 40.03], [0.22, 1.05, 38.61], [1.87, 4.36, 38.61], [0.22, 5.18, 37.19], [-1.44, 1.88, 37.19], [1.08, 6.81, 35.8], [-0.66, 3.56, 35.74], [-2.28, 4.42, 34.27], [1.04, 2.69, 34.36], [-1.45, 6.12, 32.86], [1.9, 4.35, 33.0], [0.31, 5.2, 31.52], [-1.49, 1.89, 31.67], [-0.42, 3.37, 30.35], [-1.44, 5.99, 48.69], [-1.15, 9.99, 48.63], [-3.37, 6.97, 48.63], [1.04, 6.83, 47.16], [-2.26, 8.48, 47.16], [-3.9, 9.32, 45.72], [-0.62, 7.64, 45.71], [-3.09, 10.96, 44.28], [0.22, 9.31, 44.31], [-1.44, 10.14, 42.88], [-3.09, 6.83, 42.88], [-0.61, 11.79, 41.45], [-2.26, 8.48, 41.45], [-3.91, 9.31, 40.03], [-0.61, 7.66, 40.03], [-1.44, 6.01, 38.61], [0.22, 9.31, 38.61], [-1.44, 10.14, 37.19], [-3.09, 6.83, 37.19], [-0.6, 11.77, 35.74], [-2.25, 8.48, 35.76], [-3.97, 9.29, 34.41], [-0.55, 7.62, 34.4], [-3.13, 10.89, 32.97], [0.25, 9.2, 32.9], [-1.79, 9.39, 31.7], [-2.79, 7.42, 31.41], [-5.6, 10.19, 29.96], [3.51, 7.65, 48.69], [3.81, 11.64, 48.63], [1.58, 8.62, 48.63], [5.99, 8.48, 47.16], [2.69, 10.13, 47.16], [1.05, 10.98, 45.72], [4.34, 9.29, 45.71], [1.87, 12.61, 44.28], [5.17, 10.96, 44.31], [3.52, 11.79, 42.88], [1.87, 8.48, 42.88], [-3.91, 5.18, 41.45], [2.69, 10.14, 41.45], [1.04, 10.96, 40.03], [4.35, 9.31, 40.03], [3.52, 7.66, 38.61], [5.17, 10.96, 38.61], [3.52, 11.79, 37.19], [1.87, 8.48, 37.19], [-3.93, 5.2, 35.73], [2.66, 10.14, 35.76], [1.03, 10.93, 34.29], [4.32, 9.37, 34.34], [1.85, 12.59, 32.84], [4.97, 11.09, 32.87], [3.55, 12.11, 31.36], [1.86, 8.49, 31.31], [2.6, 10.39, 30.1], [1.86, 12.6, 48.69], [-6.1, 8.34, 48.63], [-0.07, 13.58, 48.63], [-3.92, 5.18, 47.16], [1.04, 15.09, 47.16], [7.66, 7.67, 45.72], [-5.57, 5.99, 45.71], [0.22, 1.05, 44.28], [-4.74, 7.66, 44.31], [-6.39, 8.48, 42.88], [0.22, 13.44, 42.88], [-5.56, 10.14, 41.45], [1.04, 15.09, 41.45], [7.65, 7.66, 40.03], [-5.56, 6.01, 40.03], [1.87, 12.61, 38.61], [-4.74, 7.66, 38.61], [-6.39, 8.48, 37.19], [0.22, 13.44, 37.19], [-5.59, 10.15, 35.81], [1.08, 15.08, 35.76], [-0.59, 15.88, 34.35], [-5.56, 6.01, 34.27], [0.27, 1.01, 32.95], [-4.63, 7.67, 32.87], [-6.35, 8.45, 31.42], [0.05, 13.03, 31.42], [0.9, 14.88, 30.35], [-3.09, 10.95, 48.69], [5.46, 6.69, 48.63], [3.23, 3.67, 48.63], [-0.61, 11.79, 47.16], [4.35, 5.18, 47.16], [2.7, 6.02, 45.72], [-2.27, 12.6, 45.71], [3.52, 7.66, 44.28], [-1.44, 14.27, 44.31], [5.17, 6.83, 42.88], [3.52, 3.53, 42.88], [6.0, 8.48, 41.45], [4.35, 5.18, 41.45], [2.69, 6.01, 40.03], [-2.26, 12.61, 40.03], [-3.09, 10.96, 38.61], [-1.44, 14.26, 38.61], [5.17, 6.83, 37.19], [3.52, 3.53, 37.19], [5.99, 8.49, 35.74], [4.37, 5.17, 35.76], [2.73, 6.05, 34.34], [-2.26, 12.59, 34.3], [3.47, 7.75, 32.9], [-1.32, 14.2, 32.88], [5.27, 7.03, 31.6], [3.52, 3.54, 31.48], [4.3, 5.42, 30.36]], "largest_force_eV_per_A": 0.028}, "notes_on_the_results": {"warnings": ["InGaAs₂'s bare levels, and so the dipole, are those of its partly filled plane, and may be far from a real surface's. So may the line-up, where the crystals hardly bond.", "AlP's bare levels, and so the dipole, are those of its partly filled plane, and may be far from a real surface's. So may the line-up, where the crystals hardly bond.", "The joined cell has rearranged, moving an atom of Ga in InGaAs₂ by 2.4 Å and an atom of Al in AlP by 3.8 Å, and another search could end elsewhere.", "Alone, the slab of InGaAs₂ has rearranged, moving an atom of Ga by 1.2 Å. Its bare levels are that slab's, and the work is measured against it.", "Alone, the slab of AlP has rearranged, moving an atom of Al by 1.2 Å. Its bare levels are that slab's, and the work is measured against it.", "Another arrangement ties with the reported one, so its values could have come first."], "why_null": "Values of other_endings, work_of_separation_J_per_m2, interface_dipole_eV, bare_ionisation_energy_eV and bare_electron_affinity_eV that aren't known to be sound are left out."}, "run_times": ["structure search with the learned potential PET-MAD and D3 (268 atoms): 1,077 s on 16 vCPUs (AMD EPYC).", "r²SCAN+rVV10 potentials and edges of a bulk crystal in our DFT code, 2 runs (2 to 4 atoms): 6 to 12 s each on 16 vCPUs (AMD EPYC).", "HSE06 band edges of a bulk crystal in our DFT code, 2 runs (2 to 4 atoms): 4 to 7 s each on 16 vCPUs (AMD EPYC).", "r²SCAN+rVV10 relaxation of a slab in our DFT code, 7 runs (128 to 268 atoms): 106 to 1,445 s each on 16 vCPUs (AMD EPYC, Intel Xeon).", "r²SCAN+rVV10 single point of a slab in our DFT code, 7 runs (128 to 268 atoms): 59 to 542 s each on 16 vCPUs (AMD EPYC, Intel Xeon).", "structure search with the learned potential PET-MAD and D3 (268 atoms): 835 s on 16 vCPUs (AMD EPYC).", "r²SCAN+rVV10 single point of a slab in our DFT code, 3 runs (268 atoms): 167 to 562 s each on 16 vCPUs (AMD EPYC, Intel Xeon).", "r²SCAN+rVV10 single point of a slab in our DFT code, 5 runs (128 to 140 atoms): 85 to 540 s each on 8 vCPUs (AMD EPYC, Intel Xeon).", "potentials and band edges of a bulk crystal in our DFT code, in r²SCAN+rVV10, 2 runs (2 to 4 atoms): 4 to 9 s each on 16 vCPUs (Intel Xeon).", "r²SCAN+rVV10 relaxation of a slab in our DFT code, 2 runs (268 atoms): 647 to 725 s each on 32 vCPUs (AMD EPYC).", "r²SCAN+rVV10 relaxation of a slab in our DFT code, 2 runs (128 atoms): 261 to 421 s each on 16 vCPUs (Intel Xeon).", "r²SCAN+rVV10 relaxation of a slab in our DFT code (140 atoms): 91 s on 8 vCPUs (AMD EPYC).", "energies of bare slabs, with their faces cut and relaxed, in the learned potential PET-MAD with D3, 2 runs (140 atoms): 21 to 24 s each on 4 vCPUs (AMD EPYC).", "HSE06 band edges of InGaAs₂, at listed points and over the zone, in our DFT code (4 atoms): 11 s on 16 vCPUs (Intel Xeon).", "HSE06 band edges of AlP, at listed points and over the zone, in our DFT code (2 atoms): 7 s on 16 vCPUs (Intel Xeon)."]}